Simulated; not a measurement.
{"formula": "Ag3(PO4)2", "space_group": "P2_1/c", "property": "effective masses", "method": {"name": "r²SCAN without spin–orbit coupling or phonons, as the bare bands' conductivity masses, averaged over each edge's carriers at 300 K", "program": "The DFT code and BoltzTraP2 26.3.1", "known_error": "We have no test on magnets or on bands as narrow as its holes', whose masses depend strongly on the functional, and whose real carriers often hop as small polarons."}, "notes": ["A carrier's mass is the harmonic mean over directions.", "The distance to the next band is the least at one k-point, among the states within 0.1 eV of the edge.", "The moments are held in their order, which a real crystal may have lost at 300 K. Another order, even of nearly the same energy, can halve or double a heavy mass.", "The remaining notes are on the crystal's structure and ground state.", "r²SCAN can choose the wrong magnetic order, or give one to a crystal that really has none."], "caution": "Some of these results are doubtful; see the notes after them.", "values": {"electron_mass_mₑ": 2.3, "electron_masses_by_direction_mₑ": {"along b": 1.5, "at 19° from the normal to the ab plane": 1.7, "at 19° from a": 13}, "electron_density_of_states_mass_mₑ": 2.3, "effective_density_of_conduction_states_at_300_K_per_cm3": 9e+19, "distance_to_the_next_conduction_band_of_its_spin_eV": 0.0, "hole_mass_mₑ": 3.8, "hole_masses_by_direction_mₑ": {"along b": 2.5, "at 18° from the normal to the bc plane": 3.7, "at 18° from c": 7.5}, "hole_density_of_states_mass_mₑ": 5.4, "effective_density_of_valence_states_at_300_K_per_cm3": 3.2e+20, "distance_to_the_next_valence_band_of_its_spin_eV": 0.0}, "structure": {"cell": {"a": 5.083, "b": 9.978, "c": 8.27, "beta": 125.44}, "sites": [["Ag", "2a", 0, 0, 0], ["Ag", "4e", 0.2066, 0.1259, 0.6553], ["P", "4e", 0.3386, 0.6773, 0.3435], ["O", "4e", 0.0954, 0.5831, 0.1691], ["O", "4e", 0.2257, 0.6798, 0.8095], ["O", "4e", 0.3249, 0.1725, 0.1241], ["O", "4e", 0.3813, 0.6154, 0.5307]], "relaxed_in": "r²SCAN", "starting_structure": "a guess, made by putting other elements into another crystal's structure, and relaxing or resizing it with learned potentials"}, "ground_state": {"method": "r²SCAN", "program": "dft", "energy_above_hull_meV_per_atom": 21, "magnetic_order": "antiferromagnetic"}, "notes_on_the_results": {"notes": ["The gap of these bands, 0.23 eV, is well under HSE06's, 1.54, so their edges may be other states than the real ones, or have other shapes.", "The magnetic cell is twice as large as the crystal's primitive cell. That folds the bands, so the next band can be the same one, brought from another wavevector.", "The remaining notes are on the crystal's structure and ground state.", "Without a U, the gap in r²SCAN of a compound with moments on an open d shell can be several times too narrow."]}, "run_times": {"this_property": ["r²SCAN single point with band energies, 10 runs (52 atoms, 144 k-points, spin-polarised): from 60 s (bands at 1 k-point) to 5.5 min (bands at 160 k-points) on 16 vCPUs (AMD EPYC), summing to 37 min.", "BoltzTraP2, band interpolation and Boltzmann transport (52 atoms, 28 bands, 475 irreducible k-points): 7 s on 4 vCPUs (Intel Xeon).", "Together these used 9.8 vCPU-hours."]}}